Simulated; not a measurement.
{"formula": "CaLuGaO4", "space_group": "Pnma", "property": "band gap", "method": {"name": "HSE06, without phonons or spin–orbit coupling, but for the values that name the coupling", "program": "dft", "known_error": "In our tests on crystals other than halides to which it gave 4 to 6 eV, HSE06 missed 14 measured band gaps by 0.4 eV on average, nearly always too narrow, and 28 edges of absorption by as much, either way."}, "notes": ["The change that spin–orbit coupling makes to the gap is from HSE06 made self-consistent with it."], "values": {"band_gap_eV": 5.17, "gap_type": "direct", "valence_top_at": "Γ", "conduction_bottom_at": "Γ", "least_direct_gap_eV": 5.17, "band_gap_with_spin_orbit_eV": 5.15, "least_direct_gap_with_spin_orbit_eV": 5.15}, "structure": {"cell": {"a": 11.199, "b": 6.47, "c": 5.262}, "sites": [["Ca", "4a", 0, 0, 0], ["Lu", "4c", 0.2223, 0.25, 0.4982], ["Ga", "4c", 0.4005, 0.25, 0.944], ["O", "4c", 0.0528, 0.25, 0.7004], ["O", "4c", 0.3968, 0.25, 0.2862], ["O", "8d", 0.1731, 0.5301, 0.2713]], "relaxed_in": "r²SCAN", "starting_structure": "a guess, made by putting other elements into another crystal's structure, and relaxing or resizing it with learned potentials"}, "ground_state": {"method": "r²SCAN", "program": "dft", "energy_above_hull_meV_per_atom": 0, "band_gap_eV": 3.96, "magnetic_order": "none"}, "run_times": {"this_property": ["HSE06 single point with band energies (28 atoms, 18 k-points, bands at 6 k-points): 29 s on 16 vCPUs (Intel Xeon).", "r²SCAN+SOC single point with band energies (28 atoms, 18 k-points, with a search for the band edges over many further k-points): 35 s on 16 vCPUs (Intel Xeon).", "HSE06+SOC single point (28 atoms, 18 k-points): 2.5 min on 32 vCPUs (Intel Xeon).", "Together these used 99 vCPU-minutes."]}}